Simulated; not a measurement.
{"material": "F-43m TiPtSn(110) on P3₁21 Te(10-10)", "family": "junctions of semiconductors and insulators", "design": {"substrate": "Te", "film": "TiPtSn", "fit": 1}, "method": "One abrupt interface between two stoichiometric slabs in vacuum, at 0 K, with the film strained to the substrate. Indices are on the axes of each space group's standard setting. Each crystal was relaxed beforehand in r²SCAN+rVV10 in VASP. The learned potential PET-MAD ranked its faces and endings, and with D3 chose the arrangement, and but for magnetic metals and some other magnets set the film's thinning and inner displacements and each slab's far face, which DFT holds as they are. r²SCAN+rVV10 in our DFT code (PAW, 480 eV, dipole correction) relaxed up to 6 Å on each side of the interface, and the same atoms of each slab alone, for up to three pairs of endings. The values are those of the pair with the highest work of separation less the cost of its two cuts, which is the potential's less what the bare slabs gain in DFT. Band edges are those of the unstrained bulk crystals in HSE06, plus any spin–orbit shift from r²SCAN in VASP, lined up by the atoms' potentials in each slab's middle, and followed to the interface along any field there.", "check_against_measurements": {"summary": "The valence offsets were compared with published measurements on 103 pairs, whatever face was measured, and the conduction offsets on 40, many of them derived from measured gaps. They were 0.91 and 0.93 eV off (root mean square). Half of the valence offsets were within 0.38 eV, but 19 missed by over 1 eV, and the worst by 3.9 eV. Sorted afterwards, those with a face that is said to be made neutral by a partly filled plane, or with a warning of a field, did no better than predicting no change, and those with a gap of over 6 eV were about 1.2 eV off. The work and the dipole are unchecked. About a fifth of the library was added after this comparison: most of its magnets, ordered alloys and semimetals, every crystal of over 24 atoms, and those with Pr, Nd or a noble gas.", "properties": {"valence offset": {"bar": "missed, with a mean error in a change of 0.92 eV, against a bar of 0.35 and 1.76 for predicting no change", "least_change_taken_as_resolved": "0.95 eV"}, "conduction offset": {"bar": "missed, with a mean error in a change of 0.70 eV, against a bar of 0.35 and 1.42 for predicting no change", "least_change_taken_as_resolved": "0.95 eV"}}}, "known_limit": "Our DFT code often warns that a k-mesh, which is shifted off Γ, lacks the crystal's symmetry. For 107 bulk crystals with that warning, the HSE06 gaps were within 0.1 eV of VASP's. Its effect on the slabs is untested.", "warnings": ["Nothing tests how far the two crystals would react in time, or whether this interface could be grown. Other faces, endings or oxygen contents can give very different values."], "caution": "Some of these results are doubtful; see the notes after them.", "substrate": {"formula": "Te", "space_group": "P3_121", "lattice_lengths_A": [4.467, 4.467, 5.95], "face": "(10-10)", "cells_in_the_ending": 1, "outer_planes_before_relaxing": "Te, Te at 1.0 Å, Te at 2.1 Å", "hse06_gap_eV": 0.41, "r2scan_rvv10_gap_without_spin_orbit_coupling_eV": 0.34, "spin_orbit_coupling_included": true, "bare_ionisation_energy_eV": 4.7, "bare_electron_affinity_eV": 4.29}, "film": {"formula": "TiPtSn", "space_group": "F-43m", "lattice_lengths_A": [6.178, 6.178, 6.178], "face": "(110)", "cells_in_the_ending": 1, "outer_planes_before_relaxing": "TiPtSn, TiPtSn at 2.2 Å", "on_the_relaxed_bare_face": "each element's outermost atom lies at a depth of 0.0 Å for Sn, 0.4 Å for Pt and 0.5 Å for Ti", "note": "The lattice lengths are the unstrained crystal's, and the bare levels the strained film's.", "hse06_gap_eV": 1.21, "r2scan_rvv10_gap_without_spin_orbit_coupling_eV": 0.99, "spin_orbit_coupling_included": true, "bare_ionisation_energy_eV": 4.93, "bare_electron_affinity_eV": 3.73}, "fit": "1 cell of TiPtSn(110) on 1 of Te(10-10), with [1-10] along [1-210], in 26.6 Å² and 51 atoms; the film is strained by +2.2% and −3.7% in the plane and +1.0% along its normal", "values": {"valence_offset_eV": -0.31, "conduction_offset_eV": 0.49, "work_of_separation_J_per_m2": 1.54, "shortest_distance_across_A": 2.68, "interface_dipole_eV": -0.08, "alignment": "straddling (type I), with the lower conduction edge in Te and the higher valence edge in Te"}, "standard_errors": {}, "definitions": {"valence_offset_eV": "The film's valence edge less the substrate's.", "conduction_offset_eV": "The film's conduction edge less the substrate's.", "work_of_separation_J_per_m2": "The energy to part the interface into two relaxed slabs, with the film still strained.", "shortest_distance_across_A": "The shortest distance between an atom of the substrate and one of the film.", "interface_dipole_eV": "How far joining raises the film's levels against the substrate's, from where a common vacuum level puts them."}, "search": ["the learned potential PET-MAD, with D3's dispersion, relaxed 32 placings, and has a work of separation of 1.68 J/m² for this one", "Te ends, before relaxing and in one cell of its face, in Te, Te at 1.0 Å, Te at 2.1 Å", "TiPtSn ends, before relaxing and in one cell of its face, in TiPtSn, TiPtSn at 2.2 Å"], "other_endings": [], "bonding": "shortest distance across 2.68 Å (Pt–Te, the film's atom first); contacts within 1.17 times their covalent radii and 0.7 Å of both atoms' shortest: Pt–Te 3.8 per nm² at 2.68 Å, Ti–Te 7.5 per nm² at 2.84–2.92 Å, Sn–Te 3.8 per nm² at 3.05 Å", "structure": {"cell_A": [[4.467, 0.0, 0.0], [0.0, 5.95, 0.0], [0.0, 0.0, 60.48]], "symbols": "Te Te Te Te Te Te Te Te Te Te Te Te Te Te Te Te Te Te Ti Pt Sn Ti Pt Sn Ti Pt Sn Ti Pt Sn Ti Pt Sn Ti Pt Sn Ti Pt Sn Ti Pt Sn Ti Pt Sn Ti Pt Sn Ti Pt Sn", "substrate_atoms": 18, "positions_from_the_learned_potential_A": [[2.75, 5.84, 7.39], [1.07, 1.9, 8.3], [2.82, 3.88, 9.41], [0.57, 5.94, 11.31], [3.28, 1.98, 12.32], [0.59, 3.97, 13.35], [2.83, 0.0, 15.16], [1.05, 1.98, 16.19], [2.83, 3.97, 17.22], [0.59, 0.0, 19.03], [3.28, 1.98, 20.06], [0.59, 3.97, 21.08], [2.83, 0.0, 22.9], [1.05, 1.98, 23.93], [2.92, 4.05, 25.08], [0.42, 0.09, 26.57], [3.14, 1.86, 27.69], [0.99, 4.32, 29.07], [3.29, 4.79, 52.71], [1.06, 0.26, 52.74], [3.29, 1.85, 53.09], [1.06, 1.66, 50.71], [3.29, 3.16, 50.66], [1.06, 4.59, 50.64], [3.29, 4.63, 48.46], [1.06, 0.17, 48.48], [3.29, 1.64, 48.47], [1.06, 1.66, 46.28], [3.29, 3.14, 46.28], [1.06, 4.62, 46.28], [3.29, 4.63, 44.07], [1.06, 0.17, 44.07], [3.29, 1.65, 44.07], [1.06, 1.66, 41.86], [3.29, 3.14, 41.86], [1.06, 4.62, 41.86], [3.29, 4.63, 39.66], [1.06, 0.17, 39.66], [3.29, 1.65, 39.66], [1.06, 1.66, 37.45], [3.29, 3.14, 37.45], [1.06, 4.62, 37.45], [3.29, 4.63, 35.26], [1.06, 0.18, 35.27], [3.29, 1.65, 35.24], [1.06, 1.67, 33.05], [3.29, 3.16, 33.03], [1.06, 4.6, 33.13], [3.29, 4.63, 30.87], [1.06, 0.19, 31.03], [3.29, 1.66, 30.73]], "relaxed_positions_A": [[2.75, 5.84, 7.39], [1.07, 1.9, 8.3], [2.82, 3.88, 9.41], [0.57, 5.94, 11.31], [3.28, 1.98, 12.32], [0.59, 3.97, 13.35], [2.83, 0.0, 15.16], [1.05, 1.98, 16.19], [2.83, 3.97, 17.22], [0.59, 0.0, 19.03], [3.28, 1.98, 20.06], [0.59, 3.97, 21.08], [2.83, 0.0, 22.9], [1.05, 1.98, 23.93], [2.9, 4.04, 25.06], [0.45, 0.1, 26.6], [3.12, 1.79, 27.72], [1.0, 4.31, 29.07], [3.3, 4.79, 52.74], [1.07, 0.25, 52.76], [3.3, 1.84, 53.12], [1.07, 1.65, 50.74], [3.3, 3.15, 50.68], [1.07, 4.59, 50.66], [3.3, 4.62, 48.48], [1.07, 0.16, 48.5], [3.3, 1.64, 48.5], [1.07, 1.65, 46.3], [3.3, 3.14, 46.3], [1.07, 4.61, 46.3], [3.3, 4.62, 44.09], [1.07, 0.16, 44.09], [3.3, 1.64, 44.09], [1.07, 1.65, 41.89], [3.3, 3.14, 41.89], [1.07, 4.61, 41.89], [3.3, 4.62, 39.68], [1.07, 0.16, 39.68], [3.3, 1.64, 39.68], [1.07, 1.65, 37.47], [3.3, 3.14, 37.47], [1.07, 4.61, 37.47], [3.3, 4.62, 35.27], [1.07, 0.17, 35.29], [3.3, 1.64, 35.26], [1.07, 1.66, 33.05], [3.3, 3.15, 33.05], [1.06, 4.59, 33.13], [3.28, 4.62, 30.86], [1.07, 0.18, 31.04], [3.3, 1.63, 30.76]], "largest_force_eV_per_A": 0.013}, "notes_on_the_results": {"warnings": ["Alone, the slab of TiPtSn has states deep in its gap, as a face that isn't fully reconstructed does. Its bare levels, the dipole and the work may therefore be far from a real surface's, and so may the line-up where the crystals hardly bond.", "The joined cell has next to no gap in r²SCAN, so the offsets depend on how the states there are filled."]}, "run_times": ["structure search with the learned potential PET-MAD and D3 (51 atoms): 115 s on 16 vCPUs (Intel Xeon).", "r²SCAN+rVV10 potentials and edges of a bulk crystal in our DFT code, 2 runs (3 atoms): 4 to 5 s each on 16 vCPUs (AMD EPYC).", "HSE06 band edges of a bulk crystal in our DFT code, 2 runs (3 atoms): 7 to 8 s each on 16 vCPUs (AMD EPYC).", "r²SCAN+rVV10 relaxation of a slab in our DFT code, 3 runs (18 to 51 atoms): 44 to 190 s each on 16 vCPUs (AMD EPYC, Intel Xeon).", "r²SCAN+rVV10 single point of a slab in our DFT code, 3 runs (18 to 51 atoms): 11 to 127 s each on 16 vCPUs (AMD EPYC, Intel Xeon)."]}